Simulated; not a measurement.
{"material": "P6/mmm TaB₂(0001) on F-43m ZnSe(110)", "family": "metals on semiconductors and insulators", "design": {"substrate": "ZnSe", "film": "TaB2", "fit": 1}, "method": "One abrupt interface between two stoichiometric slabs in vacuum, at 0 K, with the film strained to the substrate. Indices are on the axes of each space group's standard setting. Each crystal was relaxed beforehand in r²SCAN+rVV10 in VASP. The learned potential PET-MAD ranked its faces and endings, and with D3 chose the arrangement, and but for magnetic metals and some other magnets set the film's thinning and inner displacements and each slab's far face, which DFT holds as they are. r²SCAN+rVV10 in our DFT code (PAW, 480 eV, dipole correction) relaxed up to 6 Å on each side of the interface, and the same atoms of each slab alone, for up to three pairs of endings. The values are those of the pair with the highest work of separation less the cost of its two cuts, which is the potential's less what the bare slabs gain in DFT. Band edges are those of the unstrained bulk crystals in HSE06, plus any spin–orbit shift from r²SCAN in VASP, lined up by the atoms' potentials in each slab's middle, and followed to the interface along any field there.", "check_against_measurements": {"summary": "The barriers were compared with published measurements on 249 pairs, whatever face was measured and with a pair's two barriers related by its measured gap, and were 0.45 eV off for electrons and 0.53 for holes (root mean square), with the largest misses on wide gaps. Their differences between two substrates under one metal beat predicting none, though for electrons only narrowly without the gaps of over 5 eV, but those between two metals on one substrate didn't: they were 0.44 eV off against 0.38, though 70% of those measured at 0.2 eV or more had the right sign. The works were compared with those of 62 pairs, mostly from liquid drops on ceramics or glass and then raised by 28% (the median by which the solid metals' calculated surface energies exceed their liquids' measured surface tensions), and were 0.76 J/m² too high on average, most of all on nitrides, SiC and diamond, and their differences were worse than predicting none (1.04 against 0.54 J/m²). The dipole is unchecked. Where two metals' barriers were calculated to differ by 0.65 eV or more, the measured difference was typically a third of that, so a ranking of metals is the calculation's, and may not hold in real contacts. The 25 electron barriers that were calculated at 0.6 eV or less, with 1.5 eV or more for holes, were 0.5 eV too low on average. About a fifth of the library was added after this comparison: most of its magnets, ordered alloys and semimetals, every crystal of over 24 atoms, and those with Pr, Nd or a noble gas. Eleven electron barriers with those metals, seven of them Cr's, were then 0.77 eV off, or 0.43 without Cr on BN, which was 2.2 eV too low. Three more were stopped unfinished.", "properties": {"electron barrier": {"bar": "missed, with an error in a change of substrate of 0.63 eV, against a bar of 0.40 and 1.31 for predicting no change", "least_change_taken_as_resolved": "0.65 eV"}, "hole barrier": {"bar": "missed, with an error in a change of substrate of 0.80 eV, against a bar of 0.40 and 1.71 for predicting no change", "least_change_taken_as_resolved": "0.8 eV"}}, "failed": {"a barrier's change between two metals on one substrate": "an error of 0.44 eV, against a bar of 0.40 and 0.38 for predicting no change", "work of separation": "an error in a change of 1.04 J/m², against a bar of 0.45 and 0.54 for predicting no change"}}, "known_limit": "Against measurements of liquid metals on crystals with a gap, this method's works of separation did worse than predicting no change. They are those of ideal, clean faces, and can be many times the measured ones, above all on diamond, SiC and nitrides. Our DFT code often warns that a k-mesh, which is shifted off Γ, lacks the crystal's symmetry. For 107 bulk crystals with that warning, the HSE06 gaps were within 0.1 eV of VASP's. Its effect on the slabs is untested.", "warnings": ["Nothing tests how far the two crystals would react in time, or whether this interface could be grown. Other faces, endings or oxygen contents can give very different values."], "caution": "Some of these results are doubtful; see the notes after them.", "substrate": {"formula": "ZnSe", "space_group": "F-43m", "lattice_lengths_A": [5.645, 5.645, 5.645], "face": "(110)", "cells_in_the_ending": 1, "outer_planes_before_relaxing": "ZnSe, ZnSe at 2.0 Å", "on_the_relaxed_bare_face": "each element's outermost atom lies at a depth of 0.0 Å for Se and 0.6 Å for Zn", "hse06_gap_eV": 2.34, "r2scan_rvv10_gap_without_spin_orbit_coupling_eV": 1.87, "spin_orbit_coupling_included": true, "bare_ionisation_energy_eV": 6.18, "bare_electron_affinity_eV": 3.84}, "film": {"formula": "TaB2", "space_group": "P6/mmm", "lattice_lengths_A": [3.082, 3.082, 3.31], "face": "(0001)", "cells_in_the_ending": 1, "outer_planes_before_relaxing": "Ta, B₂ at 1.7 Å", "on_the_relaxed_bare_face": "each element's outermost atom lies at a depth of 0.0 Å for Ta and 1.5 Å for B", "note": "The lattice lengths are the unstrained crystal's, and the bare levels the strained film's.", "bare_work_function_eV": 4.88}, "fit": "11 cells of TaB₂(0001) on 4 of ZnSe(110), with [5-4-10] along [1-10], in 90.1 Å² and 212 atoms; the film is strained by +3.1% and −3.4% in the plane and +0.3% along its normal", "values": {"electron_barrier_eV": 0.22, "hole_barrier_eV": 2.12, "work_of_separation_J_per_m2": 2.34, "shortest_distance_across_A": 2.51, "interface_dipole_eV": 0.83}, "standard_errors": {"electron_barrier_eV": 0.2, "hole_barrier_eV": 0.2, "interface_dipole_eV": 0.2}, "definitions": {"electron_barrier_eV": "The substrate's conduction edge less the Fermi level.", "hole_barrier_eV": "The Fermi level less the substrate's valence edge.", "work_of_separation_J_per_m2": "The energy to part the interface into two relaxed slabs, with the film still strained.", "shortest_distance_across_A": "The shortest distance between an atom of the substrate and one of the film.", "interface_dipole_eV": "How far joining raises the film's levels against the substrate's, from where a common vacuum level puts them.", "standard_errors": "Rough allowances for tied endings, a field in a slab, charge in r²SCAN's bands or a semimetal's gap on the k-mesh. They aren't statistical, and leave out the method's own error."}, "search": ["the learned potential PET-MAD, with D3's dispersion, relaxed 32 placings of 2 pairs of endings, and has a work of separation of 2.39 J/m² for this one", "ZnSe ends, before relaxing and in one cell of its face, in ZnSe, ZnSe at 2.0 Å", "TaB₂ ends, before relaxing and in one cell of its face, in Ta, B₂ at 1.7 Å"], "other_endings": [], "bonding": "shortest distance across 2.51 Å (Ta–Se, the film's atom first); contacts within 1.17 times their covalent radii and 0.7 Å of both atoms' shortest: Ta–Se 13.3 per nm² at 2.51–2.80 Å, Ta–Zn 12.2 per nm² at 2.55–3.12 Å", "structure": {"cell_A": [[7.983, 0.0, 0.0], [0.0, 11.289, 0.0], [0.0, 0.0, 44.8]], "symbols": "Zn Se Zn Se Zn Se Zn Se Zn Se Zn Se Zn Se Zn Se Zn Se Zn Se Zn Se Zn Se Zn Se Zn Se Zn Se Zn Se Zn Se Zn Se Zn Se Zn Se Zn Se Zn Se Zn Se Zn Se Zn Se Zn Se Zn Se Zn Se Zn Se Zn Se Zn Se Zn Se Zn Se Zn Se Zn Se Zn Se Zn Se Zn Se Zn Se Zn Se B B Ta B B Ta B B Ta B B Ta B B Ta B B Ta B B Ta B B Ta B B Ta B B Ta B B Ta B B Ta B B Ta B B Ta B B Ta B B Ta B B Ta B B Ta B B Ta B B Ta B B Ta B B Ta B B Ta B B Ta B B Ta B B Ta B B Ta B B Ta B B Ta B B Ta B B Ta B B Ta B B Ta B B Ta B B Ta B B Ta B B Ta B B Ta B B Ta B B Ta B B Ta B B Ta B B Ta B B Ta", "substrate_atoms": 80, "positions_from_the_learned_potential_A": [[1.99, 3.24, 7.13], [3.99, 4.36, 6.5], [0.0, 11.28, 8.57], [2.0, 1.41, 8.67], [2.0, 2.83, 10.67], [0.0, 4.25, 10.63], [0.0, 0.0, 12.64], [2.0, 1.41, 12.64], [2.0, 2.82, 14.64], [0.0, 4.23, 14.64], [0.0, 0.0, 16.63], [2.0, 1.41, 16.63], [2.0, 2.82, 18.63], [0.0, 4.23, 18.63], [0.05, 0.08, 20.51], [2.04, 1.44, 20.65], [1.99, 2.96, 22.52], [7.87, 4.14, 22.52], [0.25, 11.06, 24.7], [2.01, 2.36, 24.96], [1.99, 8.88, 7.13], [3.99, 10.0, 6.5], [0.0, 5.63, 8.57], [2.0, 7.05, 8.67], [2.0, 8.48, 10.67], [0.0, 9.9, 10.63], [0.0, 5.64, 12.64], [2.0, 7.06, 12.64], [2.0, 8.47, 14.64], [0.0, 9.88, 14.64], [0.0, 5.64, 16.63], [2.0, 7.06, 16.63], [2.0, 8.47, 18.63], [0.0, 9.88, 18.63], [7.93, 5.66, 20.58], [1.97, 7.01, 20.64], [2.02, 8.37, 22.62], [0.17, 10.02, 22.52], [7.42, 4.69, 24.8], [2.09, 7.11, 24.9], [5.98, 3.24, 7.13], [7.98, 4.36, 6.5], [3.99, 11.28, 8.57], [5.99, 1.41, 8.67], [5.99, 2.83, 10.67], [3.99, 4.25, 10.63], [3.99, 0.0, 12.64], [5.99, 1.41, 12.64], [5.99, 2.82, 14.64], [3.99, 4.23, 14.64], [3.99, 0.0, 16.63], [5.99, 1.41, 16.63], [5.99, 2.82, 18.63], [3.99, 4.23, 18.63], [3.97, 11.25, 20.61], [5.97, 1.34, 20.62], [5.85, 2.74, 22.56], [4.0, 4.3, 22.55], [3.04, 10.46, 24.76], [5.22, 1.31, 24.87], [5.98, 8.88, 7.13], [7.98, 10.0, 6.5], [3.99, 5.63, 8.57], [5.99, 7.05, 8.67], [5.99, 8.48, 10.67], [3.99, 9.9, 10.63], [3.99, 5.64, 12.64], [5.99, 7.06, 12.64], [5.99, 8.47, 14.64], [3.99, 9.88, 14.64], [3.99, 5.64, 16.63], [5.99, 7.06, 16.63], [5.99, 8.47, 18.63], [3.99, 9.88, 18.63], [4.02, 5.71, 20.55], [6.0, 7.12, 20.7], [6.13, 8.66, 22.59], [3.98, 9.81, 22.6], [4.69, 4.88, 24.79], [6.81, 8.14, 24.97], [7.02, 8.1, 38.3], [5.8, 9.48, 38.3], [5.32, 7.76, 36.66], [7.01, 8.1, 35.02], [5.8, 9.48, 35.02], [5.32, 7.76, 33.38], [7.01, 8.1, 31.72], [5.8, 9.48, 31.72], [5.32, 7.76, 30.07], [7.01, 8.08, 28.44], [5.79, 9.48, 28.44], [5.3, 7.75, 26.95], [1.21, 10.15, 38.3], [7.98, 0.24, 38.3], [7.5, 9.81, 36.66], [1.21, 10.15, 35.02], [7.98, 0.24, 35.02], [7.5, 9.82, 33.38], [1.21, 10.16, 31.72], [7.98, 0.24, 31.72], [7.5, 9.81, 30.06], [1.22, 10.15, 28.43], [0.0, 0.25, 28.44], [7.49, 9.8, 26.94], [4.12, 9.13, 38.3], [2.9, 10.5, 38.3], [2.42, 8.79, 36.66], [4.11, 9.13, 35.02], [2.9, 10.5, 35.02], [2.42, 8.79, 33.38], [4.11, 9.13, 31.72], [2.9, 10.5, 31.72], [2.41, 8.79, 30.05], [4.11, 9.13, 28.45], [2.9, 10.52, 28.44], [2.44, 8.79, 26.91], [0.49, 1.94, 38.3], [7.25, 3.32, 38.3], [6.77, 1.6, 36.66], [0.48, 1.94, 35.02], [7.25, 3.32, 35.02], [6.77, 1.61, 33.38], [0.48, 1.95, 31.72], [7.26, 3.32, 31.72], [6.77, 1.6, 30.06], [0.5, 1.94, 28.44], [7.25, 3.32, 28.45], [6.78, 1.6, 26.89], [3.39, 0.92, 38.3], [2.17, 2.29, 38.3], [1.69, 0.58, 36.66], [3.38, 0.92, 35.02], [2.17, 2.29, 35.02], [1.69, 0.58, 33.38], [3.38, 0.92, 31.72], [2.18, 2.29, 31.72], [1.7, 0.58, 30.06], [3.39, 0.93, 28.4], [2.19, 2.29, 28.41], [1.68, 0.56, 26.84], [6.29, 11.18, 38.3], [5.07, 1.26, 38.3], [4.6, 10.84, 36.66], [6.29, 11.18, 35.02], [5.08, 1.27, 35.02], [4.59, 10.84, 33.38], [6.29, 11.18, 31.72], [5.08, 1.27, 31.72], [4.59, 10.85, 30.06], [6.3, 11.18, 28.43], [5.08, 1.28, 28.42], [4.6, 10.86, 26.92], [7.74, 5.02, 38.3], [6.53, 6.4, 38.3], [6.05, 4.68, 36.66], [7.74, 5.02, 35.02], [6.53, 6.4, 35.02], [6.05, 4.68, 33.38], [7.74, 5.02, 31.72], [6.53, 6.4, 31.72], [6.04, 4.68, 30.08], [7.74, 5.04, 28.46], [6.52, 6.4, 28.44], [6.04, 4.69, 26.97], [2.66, 3.99, 38.3], [1.45, 5.37, 38.3], [0.97, 3.66, 36.66], [2.66, 4.0, 35.02], [1.45, 5.37, 35.02], [0.97, 3.66, 33.38], [2.66, 4.0, 31.72], [1.45, 5.37, 31.72], [0.97, 3.65, 30.06], [2.66, 4.0, 28.43], [1.44, 5.37, 28.44], [0.95, 3.65, 26.93], [5.57, 2.97, 38.3], [4.35, 4.34, 38.3], [3.87, 2.63, 36.66], [5.56, 2.97, 35.02], [4.35, 4.34, 35.02], [3.87, 2.63, 33.38], [5.56, 2.97, 31.72], [4.35, 4.34, 31.72], [3.87, 2.63, 30.06], [5.57, 2.97, 28.43], [4.34, 4.33, 28.45], [3.87, 2.66, 26.79], [1.94, 7.07, 38.3], [0.72, 8.45, 38.3], [0.24, 6.73, 36.66], [1.93, 7.08, 35.02], [0.72, 8.45, 35.02], [0.24, 6.74, 33.38], [1.93, 7.08, 31.72], [0.72, 8.45, 31.72], [0.24, 6.74, 30.06], [1.92, 7.07, 28.43], [0.72, 8.44, 28.41], [0.24, 6.72, 26.79], [4.84, 6.05, 38.3], [3.62, 7.42, 38.3], [3.14, 5.71, 36.66], [4.84, 6.05, 35.02], [3.63, 7.42, 35.02], [3.14, 5.71, 33.38], [4.84, 6.05, 31.72], [3.63, 7.42, 31.72], [3.13, 5.71, 30.06], [4.83, 6.04, 28.47], [3.6, 7.43, 28.46], [3.15, 5.73, 26.93]], "relaxed_positions_A": [[1.99, 3.24, 7.13], [3.99, 4.36, 6.5], [0.0, 11.28, 8.57], [2.0, 1.41, 8.67], [2.0, 2.83, 10.67], [0.0, 4.25, 10.63], [0.0, 0.0, 12.64], [2.0, 1.41, 12.64], [2.0, 2.82, 14.64], [0.0, 4.23, 14.64], [0.0, 0.0, 16.63], [2.0, 1.41, 16.63], [2.0, 2.82, 18.63], [0.0, 4.23, 18.63], [0.05, 0.09, 20.53], [2.04, 1.44, 20.63], [1.98, 2.98, 22.51], [7.85, 4.13, 22.51], [0.33, 10.99, 24.73], [2.0, 2.4, 24.93], [1.99, 8.88, 7.13], [3.99, 10.0, 6.5], [0.0, 5.63, 8.57], [2.0, 7.05, 8.67], [2.0, 8.48, 10.67], [0.0, 9.9, 10.63], [0.0, 5.64, 12.64], [2.0, 7.06, 12.64], [2.0, 8.47, 14.64], [0.0, 9.88, 14.64], [0.0, 5.64, 16.63], [2.0, 7.06, 16.63], [2.0, 8.47, 18.63], [0.0, 9.88, 18.63], [7.91, 5.65, 20.61], [1.96, 7.0, 20.6], [1.99, 8.34, 22.62], [0.16, 10.01, 22.51], [7.42, 4.74, 24.8], [2.13, 7.12, 24.88], [5.98, 3.24, 7.13], [7.98, 4.36, 6.5], [3.99, 11.28, 8.57], [5.99, 1.41, 8.67], [5.99, 2.83, 10.67], [3.99, 4.25, 10.63], [3.99, 0.0, 12.64], [5.99, 1.41, 12.64], [5.99, 2.82, 14.64], [3.99, 4.23, 14.64], [3.99, 0.0, 16.63], [5.99, 1.41, 16.63], [5.99, 2.82, 18.63], [3.99, 4.23, 18.63], [3.96, 11.24, 20.64], [5.96, 1.35, 20.6], [5.83, 2.7, 22.61], [4.0, 4.31, 22.54], [3.07, 10.44, 24.81], [5.26, 1.34, 24.84], [5.98, 8.88, 7.13], [7.98, 10.0, 6.5], [3.99, 5.63, 8.57], [5.99, 7.05, 8.67], [5.99, 8.48, 10.67], [3.99, 9.9, 10.63], [3.99, 5.64, 12.64], [5.99, 7.06, 12.64], [5.99, 8.47, 14.64], [3.99, 9.88, 14.64], [3.99, 5.64, 16.63], [5.99, 7.06, 16.63], [5.99, 8.47, 18.63], [3.99, 9.88, 18.63], [4.03, 5.71, 20.57], [6.0, 7.14, 20.69], [6.1, 8.68, 22.62], [3.95, 9.81, 22.61], [4.7, 4.88, 24.79], [6.81, 8.13, 24.98], [7.02, 8.11, 38.35], [5.8, 9.48, 38.35], [5.32, 7.77, 36.71], [7.01, 8.11, 35.07], [5.8, 9.48, 35.07], [5.32, 7.77, 33.43], [7.01, 8.11, 31.77], [5.8, 9.48, 31.77], [5.31, 7.78, 30.15], [7.01, 8.08, 28.48], [5.79, 9.49, 28.47], [5.32, 7.77, 26.97], [1.21, 10.16, 38.35], [7.98, 0.24, 38.35], [7.5, 9.82, 36.71], [1.21, 10.16, 35.07], [7.98, 0.25, 35.07], [7.5, 9.82, 33.43], [1.21, 10.16, 31.77], [7.98, 0.25, 31.77], [7.5, 9.82, 30.12], [1.22, 10.16, 28.44], [0.01, 0.25, 28.44], [7.47, 9.79, 26.96], [4.12, 9.13, 38.35], [2.9, 10.51, 38.35], [2.42, 8.79, 36.71], [4.11, 9.13, 35.07], [2.9, 10.51, 35.07], [2.42, 8.8, 33.43], [4.11, 9.14, 31.77], [2.9, 10.51, 31.77], [2.41, 8.8, 30.12], [4.1, 9.14, 28.46], [2.9, 10.53, 28.45], [2.44, 8.78, 26.91], [0.49, 1.95, 38.35], [7.25, 3.32, 38.35], [6.77, 1.61, 36.71], [0.48, 1.95, 35.07], [7.25, 3.32, 35.07], [6.77, 1.61, 33.43], [0.48, 1.95, 31.77], [7.26, 3.32, 31.77], [6.78, 1.61, 30.15], [0.5, 1.95, 28.44], [7.26, 3.32, 28.46], [6.75, 1.6, 26.9], [3.39, 0.92, 38.35], [2.17, 2.3, 38.35], [1.69, 0.58, 36.71], [3.38, 0.92, 35.07], [2.17, 2.3, 35.07], [1.69, 0.59, 33.43], [3.38, 0.93, 31.77], [2.18, 2.3, 31.77], [1.7, 0.59, 30.13], [3.39, 0.94, 28.42], [2.19, 2.3, 28.45], [1.68, 0.59, 26.83], [6.29, 11.18, 38.35], [5.07, 1.27, 38.35], [4.59, 10.85, 36.71], [6.29, 11.19, 35.07], [5.08, 1.27, 35.07], [4.59, 10.85, 33.43], [6.29, 11.19, 31.77], [5.08, 1.27, 31.77], [4.59, 10.86, 30.12], [6.3, 11.19, 28.46], [5.08, 1.29, 28.46], [4.61, 10.88, 26.93], [7.74, 5.03, 38.35], [6.52, 6.4, 38.35], [6.05, 4.69, 36.71], [7.74, 5.03, 35.07], [6.53, 6.4, 35.07], [6.04, 4.69, 33.43], [7.74, 5.03, 31.77], [6.53, 6.4, 31.77], [6.05, 4.69, 30.13], [7.75, 5.03, 28.45], [6.52, 6.4, 28.45], [6.04, 4.7, 26.95], [2.66, 4.0, 38.35], [1.44, 5.38, 38.35], [0.97, 3.66, 36.71], [2.66, 4.0, 35.07], [1.45, 5.38, 35.07], [0.96, 3.66, 33.43], [2.66, 4.0, 31.77], [1.45, 5.38, 31.77], [0.96, 3.67, 30.13], [2.66, 4.0, 28.43], [1.45, 5.37, 28.44], [0.97, 3.64, 26.92], [5.57, 2.97, 38.35], [4.35, 4.35, 38.35], [3.87, 2.64, 36.71], [5.56, 2.98, 35.07], [4.35, 4.35, 35.07], [3.87, 2.64, 33.43], [5.56, 2.98, 31.77], [4.35, 4.35, 31.77], [3.87, 2.64, 30.13], [5.56, 2.98, 28.44], [4.33, 4.34, 28.45], [3.86, 2.63, 26.78], [1.94, 7.08, 38.35], [0.72, 8.46, 38.35], [0.24, 6.74, 36.71], [1.93, 7.08, 35.07], [0.72, 8.46, 35.07], [0.24, 6.74, 33.43], [1.93, 7.08, 31.77], [0.72, 8.46, 31.77], [0.24, 6.75, 30.14], [1.92, 7.08, 28.46], [0.72, 8.45, 28.43], [0.26, 6.75, 26.79], [4.84, 6.05, 38.35], [3.62, 7.43, 38.35], [3.14, 5.71, 36.71], [4.84, 6.05, 35.07], [3.62, 7.43, 35.07], [3.14, 5.72, 33.43], [4.83, 6.06, 31.77], [3.63, 7.43, 31.77], [3.14, 5.7, 30.14], [4.82, 6.05, 28.47], [3.6, 7.43, 28.48], [3.13, 5.76, 26.92]], "largest_force_eV_per_A": 0.037}, "notes_on_the_results": {"warnings": ["The Fermi level has reached r²SCAN's own conduction band, whose carriers hold it back, so the barriers are less sure. The edges are read just behind the relaxed atoms.", "The joined cell has rearranged, moving an atom of Se in ZnSe by 1.4 Å, and another search could end elsewhere.", "The crystals have begun to react or mix, and the values include that. These atoms have lost at least half of their shortest bonds to their own crystal, and are bonded to the other: 3 Se of ZnSe (from Zn to Ta) and 2 Zn of ZnSe (from Se to Ta)."]}, "run_times": ["structure search with the learned potential PET-MAD and D3 (212 atoms): 353 s on 16 vCPUs (AMD EPYC).", "r²SCAN+rVV10 potentials and edges of a bulk crystal in our DFT code (2 atoms): 5 s on 16 vCPUs (Intel Xeon).", "HSE06 band edges of a bulk crystal in our DFT code (2 atoms): 6 s on 16 vCPUs (AMD EPYC).", "r²SCAN+rVV10 relaxation of a slab in our DFT code, 3 runs (80 to 212 atoms): 54 to 560 s each on 16 vCPUs (Intel Xeon).", "r²SCAN+rVV10 single point of a slab in our DFT code (212 atoms): 429 s on 60 vCPUs (Intel Xeon).", "r²SCAN+rVV10 single point of a slab in our DFT code, 2 runs (80 to 132 atoms): 132 to 161 s each on 16 vCPUs (Intel Xeon)."]}